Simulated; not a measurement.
{"material": "Mg2Cu", "structure_type": "space group Fddd", "space_group": "Fddd (70)", "method": "Plane-wave PAW DFT, on a perfect, fully ordered crystal. r²SCAN, PBEsol and RPBE each relaxed it at 0 K within its space group, and searched its primitive cell for a lower electronic or magnetic state. Each keeps its own lattice. The main method is r²SCAN, whose lattice and moments any further method takes, with no such search. Spin–orbit coupling is left out unless it's named. The values are thermal means at 295 K over the interpolated bands' Fermi surface, of both spins. ρλ is the resistivity times the mean free path if every state has the same path, and at equal specularity and reflection a lower one usually means that walls and grain boundaries cost less. Its mean is that of the mean conductivity. The ballistic conductance is per area of the named plane. Sheets are counted in the double-zone scheme where the space group sticks bands together. A separate HSE06 run did search for a lower state, and the doubts give its result. These values have no lab check of their own.", "conventional_cell_by_method": {"r²SCAN": {"a_A": 5.2295, "b_A": 8.9489, "c_A": 18.1942}, "PBEsol": {"a_A": 5.2218, "b_A": 8.9194, "c_A": 18.1413}, "RPBE": {"a_A": 5.341, "b_A": 9.1484, "c_A": 18.5497}}, "primitive_cell_in_r²SCAN": {"vectors_A": [[0.0, 4.4744, 9.0971], [2.6148, 0.0, 9.0971], [2.6148, 4.4744, 0.0]], "fractional_sites": [["Mg", 0.9159, 0.5841, 0.9159], ["Mg", 0.5841, 0.9159, 0.5841], ["Mg", 0.3341, 0.6659, 0.3341], ["Mg", 0.6659, 0.3341, 0.6659], ["Mg", 0.1663, 0.1663, 0.3337], ["Mg", 0.3337, 0.3337, 0.1663], ["Mg", 0.0837, 0.0837, 0.9163], ["Mg", 0.9163, 0.9163, 0.0837], ["Cu", 0.8766, 0.8766, 0.6234], ["Cu", 0.6234, 0.6234, 0.8766], ["Cu", 0.3734, 0.3734, 0.6266], ["Cu", 0.6266, 0.6266, 0.3734]]}, "by_method": {"r²SCAN": {"rho_lambda_1e-16_ohm_m2": {"along a": 12.0, "along b": 13.9, "along c": 17.1, "mean": 14.1}, "ballistic_conductance_1e15_S_m2": {"(001)": 0.478, "(100)": 0.591, "(010)": 0.533, "(110)": 0.569, "(101)": 0.585, "(011)": 0.518, "(111)": 0.563, "mean over all planes": 0.534}, "area_of_both_spins_per_A2": 21.7, "mean_speed_1e5_m_s": 9.43, "states_per_eV_and_atom": 0.276}, "PBEsol": {"rho_lambda_1e-16_ohm_m2": {"along a": 11.5, "along b": 12.9, "along c": 15.9, "mean": 13.2}, "ballistic_conductance_1e15_S_m2": {"(001)": 0.511, "(100)": 0.623, "(010)": 0.574, "(110)": 0.6, "(101)": 0.617, "(011)": 0.557, "(111)": 0.595, "mean over all planes": 0.568}, "area_of_both_spins_per_A2": 23.2, "mean_speed_1e5_m_s": 9.23, "states_per_eV_and_atom": 0.296}, "RPBE": {"rho_lambda_1e-16_ohm_m2": {"along a": 11.8, "along b": 13.0, "along c": 15.9, "mean": 13.3}, "ballistic_conductance_1e15_S_m2": {"(001)": 0.509, "(100)": 0.613, "(010)": 0.57, "(110)": 0.592, "(101)": 0.607, "(011)": 0.552, "(111)": 0.586, "mean over all planes": 0.562}, "area_of_both_spins_per_A2": 22.9, "mean_speed_1e5_m_s": 9.32, "states_per_eV_and_atom": 0.31}, "r²SCAN with spin–orbit coupling": {"rho_lambda_1e-16_ohm_m2": {"along a": 12.1, "along b": 13.9, "along c": 17.1, "mean": 14.1}, "ballistic_conductance_1e15_S_m2": {"(001)": 0.477, "(100)": 0.589, "(010)": 0.533, "(110)": 0.567, "(101)": 0.583, "(011)": 0.518, "(111)": 0.561, "mean over all planes": 0.532}, "area_of_both_spins_per_A2": 21.7, "mean_speed_1e5_m_s": 9.42, "states_per_eV_and_atom": 0.276}, "LAK": {"rho_lambda_1e-16_ohm_m2": {"along a": 12.2, "along b": 14.3, "along c": 17.6, "mean": 14.4}, "ballistic_conductance_1e15_S_m2": {"(001)": 0.468, "(100)": 0.581, "(010)": 0.518, "(110)": 0.559, "(101)": 0.575, "(011)": 0.504, "(111)": 0.552, "mean over all planes": 0.522}, "area_of_both_spins_per_A2": 21.3, "mean_speed_1e5_m_s": 9.39, "states_per_eV_and_atom": 0.273}, "TASK": {"rho_lambda_1e-16_ohm_m2": {"along a": 13.5, "along b": 15.9, "along c": 20.4, "mean": 16.1}, "ballistic_conductance_1e15_S_m2": {"(001)": 0.403, "(100)": 0.52, "(010)": 0.462, "(110)": 0.502, "(101)": 0.514, "(011)": 0.451, "(111)": 0.497, "mean over all planes": 0.465}, "area_of_both_spins_per_A2": 18.9, "mean_speed_1e5_m_s": 9.67, "states_per_eV_and_atom": 0.237}, "HSE06": {"rho_lambda_1e-16_ohm_m2": {"along a": 11.8, "along b": 14.2, "along c": 16.7, "mean": 14.0}, "ballistic_conductance_1e15_S_m2": {"(001)": 0.488, "(100)": 0.597, "(010)": 0.528, "(110)": 0.574, "(101)": 0.592, "(011)": 0.514, "(111)": 0.568, "mean over all planes": 0.536}, "area_of_both_spins_per_A2": 21.9, "mean_speed_1e5_m_s": 10.9, "states_per_eV_and_atom": 0.24}}, "mean_rho_lambda": {"range_across_methods_as_percent_of_their_mean": 21.0, "over_copper's_in_the_same_functional": {"r²SCAN": 2.14, "PBEsol": 2.02, "RPBE": 1.93, "r²SCAN with spin–orbit coupling": 2.14, "LAK": 2.18, "TASK": 2.46, "HSE06": 2.12}}, "sheets_in_r²SCAN_at_0_K_with_at_least_1_percent_of_the_area": [{"copies": 1, "form": "open", "percent_of_the_area": 39.0, "mean_speed_1e5_m_s": 9.34}, {"copies": 1, "form": "open", "percent_of_the_area": 20.0, "mean_speed_1e5_m_s": 10.5}, {"copies": 2, "form": "open", "percent_of_the_area": 24.0, "mean_speed_1e5_m_s": 9.01}, {"copies": 1, "form": "closed, around holes", "percent_of_the_area": 3.4, "mean_speed_1e5_m_s": 8.19}, {"copies": 2, "form": "closed, around electrons", "percent_of_the_area": 3.8, "mean_speed_1e5_m_s": 11.5}, {"copies": 1, "form": "closed, around electrons", "percent_of_the_area": 1.7, "mean_speed_1e5_m_s": 10.0}, {"copies": 4, "form": "closed, around electrons", "percent_of_the_area": 5.0, "mean_speed_1e5_m_s": 6.18}, {"copies": 2, "form": "closed, around holes", "percent_of_the_area": 1.9, "mean_speed_1e5_m_s": 9.0}, {"copies": 2, "form": "closed, around holes", "percent_of_the_area": 1.2, "mean_speed_1e5_m_s": 7.59}], "percent_of_the_projected_states_within_0.1_eV_of_the_Fermi_level_in_r²SCAN": {"Mg s": 24, "Mg p": 38, "Mg d": 1, "Cu s": 12, "Cu p": 16, "Cu d": 9}, "notes_on_the_results": {"doubts": ["In HSE06 the program warned of a possible lower state, with a gap or unpaired spins, though true metals can get that warning too. A search of the primitive cell found none."]}, "run_times": ["r²SCAN relaxation of the crystal, with a search for lower electronic states, in the DFT code (12 atoms): 183 s on 32 vCPUs (AMD EPYC).", "PBEsol relaxation of the crystal, with a search for lower electronic states, in the DFT code (12 atoms): 389 s on 32 vCPUs (Intel Xeon).", "RPBE relaxation of the crystal, with a search for lower electronic states, in the DFT code (12 atoms): 358 s on 32 vCPUs (Intel Xeon).", "r²SCAN Fermi surface, in the DFT code (12 atoms): 118 s on 16 vCPUs (AMD EPYC 9755).", "PBEsol Fermi surface, in the DFT code (12 atoms): 32 s on 16 vCPUs (AMD EPYC).", "RPBE Fermi surface, in the DFT code (12 atoms): 48 s on 16 vCPUs (Intel Xeon).", "r²SCAN with spin–orbit coupling Fermi surface, in the DFT code (12 atoms): 271 s on 16 vCPUs (Intel Xeon).", "LAK Fermi surface, in the DFT code (12 atoms): 86 s on 16 vCPUs (AMD EPYC 9755).", "TASK Fermi surface, in the DFT code (12 atoms): 99 s on 16 vCPUs (Intel Xeon).", "HSE06 Fermi surface, in the DFT code (12 atoms): 302 s on 16 vCPUs (AMD EPYC 9R45).", "HSE06 Fermi surface after a search for lower electronic states, in the DFT code (12 atoms): 1,361 s on 16 vCPUs (Intel Xeon 6975P-C)."]}